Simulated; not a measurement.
{"material": "Cmcm NiB(010) on P4₂/mnm MgF₂(100)", "family": "metals on semiconductors and insulators", "design": {"substrate": "MgF2", "film": "NiB", "fit": 1}, "method": "One abrupt interface between two stoichiometric slabs in vacuum, at 0 K, with the film strained to the substrate. Indices are on the axes of each space group's standard setting. Each crystal was relaxed beforehand in r²SCAN+rVV10 in VASP. The learned potential PET-MAD ranked its faces and endings, and with D3 chose the arrangement, and but for magnetic metals and some other magnets set the film's thinning and inner displacements and each slab's far face, which DFT holds as they are. r²SCAN+rVV10 in our DFT code (PAW, 480 eV, dipole correction) relaxed up to 6 Å on each side of the interface, and the same atoms of each slab alone, for up to three pairs of endings. The values are those of the pair with the highest work of separation less the cost of its two cuts, which is the potential's less what the bare slabs gain in DFT. Band edges are those of the unstrained bulk crystals in HSE06, plus any spin–orbit shift from r²SCAN in VASP, lined up by the atoms' potentials in each slab's middle, and followed to the interface along any field there.", "check_against_measurements": {"summary": "The barriers were compared with published measurements on 249 pairs, whatever face was measured and with a pair's two barriers related by its measured gap, and were 0.45 eV off for electrons and 0.53 for holes (root mean square), with the largest misses on wide gaps. Their differences between two substrates under one metal beat predicting none, though for electrons only narrowly without the gaps of over 5 eV, but those between two metals on one substrate didn't: they were 0.44 eV off against 0.38, though 70% of those measured at 0.2 eV or more had the right sign. The works were compared with those of 62 pairs, mostly from liquid drops on ceramics or glass and then raised by 28% (the median by which the solid metals' calculated surface energies exceed their liquids' measured surface tensions), and were 0.76 J/m² too high on average, most of all on nitrides, SiC and diamond, and their differences were worse than predicting none (1.04 against 0.54 J/m²). The dipole is unchecked. Where two metals' barriers were calculated to differ by 0.65 eV or more, the measured difference was typically a third of that, so a ranking of metals is the calculation's, and may not hold in real contacts. The 25 electron barriers that were calculated at 0.6 eV or less, with 1.5 eV or more for holes, were 0.5 eV too low on average. About a fifth of the library was added after this comparison: most of its magnets, ordered alloys and semimetals, every crystal of over 24 atoms, and those with Pr, Nd or a noble gas. Eleven electron barriers with those metals, seven of them Cr's, were then 0.77 eV off, or 0.43 without Cr on BN, which was 2.2 eV too low. Three more were stopped unfinished.", "properties": {"electron barrier": {"bar": "missed, with an error in a change of substrate of 0.63 eV, against a bar of 0.40 and 1.31 for predicting no change", "least_change_taken_as_resolved": "0.65 eV"}, "hole barrier": {"bar": "missed, with an error in a change of substrate of 0.80 eV, against a bar of 0.40 and 1.71 for predicting no change", "least_change_taken_as_resolved": "0.8 eV"}}, "failed": {"a barrier's change between two metals on one substrate": "an error of 0.44 eV, against a bar of 0.40 and 0.38 for predicting no change", "work of separation": "an error in a change of 1.04 J/m², against a bar of 0.45 and 0.54 for predicting no change"}}, "known_limit": "Against measurements of liquid metals on crystals with a gap, this method's works of separation did worse than predicting no change. They are those of ideal, clean faces, and can be many times the measured ones, above all on diamond, SiC and nitrides.", "warnings": ["Nothing tests how far the two crystals would react in time, or whether this interface could be grown. Other faces, endings or oxygen contents can give very different values."], "substrate": {"formula": "MgF2", "space_group": "P4_2/mnm", "lattice_lengths_A": [4.586, 4.586, 3.027], "face": "(100)", "cells_in_the_ending": 1, "outer_planes_before_relaxing": "F, Mg at 0.9 Å, F at 1.8 Å, F at 2.3 Å", "on_the_relaxed_bare_face": "each element's outermost atom lies at a depth of 0.0 Å for F and 1.0 Å for Mg", "hse06_gap_eV": 9.63, "r2scan_rvv10_gap_without_spin_orbit_coupling_eV": 8.14, "spin_orbit_coupling_included": false, "bare_ionisation_energy_eV": 11.62, "bare_electron_affinity_eV": 1.98}, "film": {"formula": "NiB", "space_group": "Cmcm", "lattice_lengths_A": [2.908, 7.304, 2.959], "face": "(010)", "cells_in_the_ending": 1, "outer_planes_before_relaxing": "Ni, B at 0.6 Å, B at 1.6 Å, Ni at 2.1 Å", "on_the_relaxed_bare_face": "each element's outermost atom lies at a depth of 0.0 Å for Ni and 0.4 Å for B", "note": "The lattice lengths are the unstrained crystal's, and the bare levels the strained film's.", "bare_work_function_eV": 5.06}, "fit": "3 cells of NiB(010) on 2 of MgF₂(100), with [100] along [001], in 27.8 Å² and 84 atoms; the film is strained by +4.1% and +3.3% in the plane and −2.3% along its normal", "values": {"electron_barrier_eV": 2.92, "hole_barrier_eV": 6.71, "work_of_separation_J_per_m2": 0.49, "shortest_distance_across_A": 2.15, "interface_dipole_eV": 0.16}, "standard_errors": {}, "definitions": {"electron_barrier_eV": "The substrate's conduction edge less the Fermi level.", "hole_barrier_eV": "The Fermi level less the substrate's valence edge.", "work_of_separation_J_per_m2": "The energy to part the interface into two relaxed slabs, with the film still strained.", "shortest_distance_across_A": "The shortest distance between an atom of the substrate and one of the film.", "interface_dipole_eV": "How far joining raises the film's levels against the substrate's, from where a common vacuum level puts them."}, "search": ["the learned potential PET-MAD, with D3's dispersion, relaxed 32 placings, and has a work of separation of 0.65 J/m² for this one", "MgF₂ ends, before relaxing and in one cell of its face, in F, Mg at 0.9 Å, F at 1.8 Å, F at 2.3 Å", "NiB ends, before relaxing and in one cell of its face, in Ni, B at 0.6 Å, B at 1.6 Å, Ni at 2.1 Å"], "other_endings": [], "bonding": "shortest distance across 2.15 Å (Ni–F, the film's atom first); contacts within 1.17 times their covalent radii and 0.7 Å of both atoms' shortest: none", "structure": {"cell_A": [[3.027, 0.0, 0.0], [0.0, 9.173, 0.0], [0.0, 0.0, 43.2]], "symbols": "F Mg F F Mg F F Mg F F Mg F F Mg F F Mg F F Mg F F Mg F F Mg F F Mg F F Mg F F Mg F F Mg F F Mg F F Mg F F Mg F Ni B B Ni Ni B B Ni Ni B B Ni Ni B B Ni Ni B B Ni Ni B B Ni Ni B B Ni Ni B B Ni Ni B B Ni", "substrate_atoms": 48, "positions_from_the_learned_potential_A": [[3.03, 1.64, 7.14], [1.51, 2.24, 8.12], [3.03, 3.31, 8.97], [1.51, 0.95, 9.58], [3.03, 0.0, 10.46], [1.51, 3.66, 11.35], [0.0, 1.37, 11.87], [1.51, 2.29, 12.77], [0.0, 3.2, 13.68], [1.51, 0.9, 14.16], [0.0, 0.0, 15.07], [1.51, 3.68, 15.97], [0.0, 1.39, 16.45], [1.51, 2.29, 17.36], [0.0, 3.2, 18.26], [1.51, 0.9, 18.75], [0.0, 0.0, 19.65], [1.51, 3.65, 20.59], [0.0, 1.31, 21.15], [1.51, 2.24, 22.01], [3.03, 3.21, 22.87], [1.52, 0.97, 23.63], [3.03, 9.03, 24.4], [1.51, 3.96, 25.13], [3.03, 6.22, 7.14], [1.51, 6.82, 8.12], [3.03, 7.89, 8.97], [1.51, 5.54, 9.58], [3.03, 4.59, 10.46], [1.51, 8.25, 11.35], [0.0, 5.96, 11.87], [1.51, 6.88, 12.77], [0.0, 7.78, 13.68], [1.51, 5.49, 14.16], [0.0, 4.59, 15.07], [1.51, 8.27, 15.97], [0.0, 5.97, 16.45], [1.51, 6.88, 17.36], [0.0, 7.78, 18.26], [1.51, 5.49, 18.75], [0.0, 4.59, 19.65], [1.51, 8.26, 20.52], [0.0, 5.96, 21.08], [1.51, 6.94, 21.91], [0.0, 7.89, 22.78], [1.52, 5.63, 23.37], [0.0, 4.64, 24.15], [1.51, 7.94, 25.02], [1.52, 8.98, 36.06], [0.0, 7.45, 35.67], [0.01, 8.98, 34.71], [1.51, 7.45, 34.1], [3.03, 8.98, 32.64], [1.52, 7.45, 32.08], [1.51, 8.98, 31.13], [0.0, 7.44, 30.56], [1.52, 8.96, 29.11], [3.03, 7.46, 28.48], [0.0, 9.0, 27.56], [1.51, 7.48, 27.1], [1.52, 5.92, 36.06], [0.0, 4.39, 35.67], [0.01, 5.92, 34.71], [1.51, 4.39, 34.1], [3.03, 5.92, 32.64], [1.52, 4.39, 32.08], [1.51, 5.92, 31.13], [0.0, 4.41, 30.58], [1.52, 5.94, 29.09], [0.0, 4.41, 28.52], [0.0, 5.92, 27.55], [1.51, 4.36, 27.16], [1.52, 2.86, 36.06], [0.0, 1.34, 35.67], [0.01, 2.87, 34.71], [1.51, 1.33, 34.1], [3.03, 2.86, 32.64], [1.52, 1.34, 32.08], [1.51, 2.86, 31.14], [0.0, 1.33, 30.58], [1.52, 2.87, 29.13], [3.02, 1.33, 28.52], [0.0, 2.86, 27.63], [1.5, 1.33, 27.16]], "relaxed_positions_A": [[3.03, 1.64, 7.14], [1.51, 2.24, 8.12], [3.03, 3.31, 8.97], [1.51, 0.95, 9.58], [3.03, 0.0, 10.46], [1.51, 3.66, 11.35], [0.0, 1.37, 11.87], [1.51, 2.29, 12.77], [0.0, 3.2, 13.68], [1.51, 0.9, 14.16], [0.0, 0.0, 15.07], [1.51, 3.68, 15.97], [0.0, 1.39, 16.45], [1.51, 2.29, 17.36], [0.0, 3.2, 18.26], [1.51, 0.9, 18.75], [0.0, 0.0, 19.65], [1.51, 3.64, 20.57], [0.0, 1.32, 21.14], [1.51, 2.26, 22.02], [3.03, 3.24, 22.84], [1.51, 0.98, 23.59], [3.03, 9.03, 24.35], [1.51, 3.93, 25.12], [3.03, 6.22, 7.14], [1.51, 6.82, 8.12], [3.03, 7.89, 8.97], [1.51, 5.54, 9.58], [3.03, 4.59, 10.46], [1.51, 8.25, 11.35], [0.0, 5.96, 11.87], [1.51, 6.88, 12.77], [0.0, 7.78, 13.68], [1.51, 5.49, 14.16], [0.0, 4.59, 15.07], [1.51, 8.27, 15.97], [0.0, 5.97, 16.45], [1.51, 6.88, 17.36], [0.0, 7.78, 18.26], [1.51, 5.49, 18.75], [0.0, 4.59, 19.65], [1.51, 8.25, 20.5], [0.0, 5.96, 21.06], [1.51, 6.93, 21.92], [0.0, 7.91, 22.74], [1.51, 5.64, 23.37], [0.0, 4.64, 24.19], [1.51, 8.0, 24.99], [1.52, 8.97, 36.14], [0.0, 7.44, 35.75], [0.0, 8.97, 34.79], [1.51, 7.44, 34.17], [3.02, 8.97, 32.72], [1.51, 7.44, 32.16], [1.51, 8.97, 31.21], [0.0, 7.44, 30.62], [1.51, 8.96, 29.18], [3.03, 7.45, 28.53], [-0.0, 8.99, 27.61], [1.51, 7.44, 27.18], [1.52, 5.92, 36.14], [0.0, 4.39, 35.75], [0.0, 5.92, 34.79], [1.51, 4.39, 34.17], [3.02, 5.91, 32.72], [1.51, 4.39, 32.16], [1.51, 5.92, 31.21], [0.0, 4.39, 30.63], [1.51, 5.92, 29.17], [-0.0, 4.4, 28.57], [-0.0, 5.91, 27.6], [1.51, 4.38, 27.22], [1.52, 2.86, 36.14], [0.0, 1.33, 35.75], [0.0, 2.86, 34.79], [1.51, 1.33, 34.17], [3.02, 2.86, 32.72], [1.51, 1.33, 32.16], [1.51, 2.86, 31.22], [0.0, 1.33, 30.64], [1.51, 2.86, 29.19], [3.03, 1.32, 28.6], [0.0, 2.84, 27.68], [1.51, 1.33, 27.25]], "largest_force_eV_per_A": 0.039}, "run_times": ["structure search with the learned potential PET-MAD and D3 (84 atoms): 138 s on 16 vCPUs (AMD EPYC).", "r²SCAN+rVV10 potentials and edges of a bulk crystal in our DFT code (6 atoms): 3 s on 16 vCPUs (AMD EPYC).", "HSE06 band edges of a bulk crystal in our DFT code (6 atoms): 5 s on 16 vCPUs (Intel Xeon).", "r²SCAN+rVV10 relaxation of a slab in our DFT code, 3 runs (36 to 84 atoms): 22 to 212 s each on 16 vCPUs (AMD EPYC).", "r²SCAN+rVV10 single point of a slab in our DFT code, 3 runs (36 to 84 atoms): 25 to 135 s each on 16 vCPUs (AMD EPYC)."]}